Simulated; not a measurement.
{"material": "R-3 NiTiO₃(0001) on R-3 ZnPdF₆(0001)", "family": "junctions of semiconductors and insulators", "design": {"substrate": "ZnPdF6", "film": "NiTiO3", "fit": 1}, "method": "One abrupt interface between two stoichiometric slabs in vacuum, at 0 K, with the film strained to the substrate. Indices are on the axes of each space group's standard setting. Each crystal was relaxed beforehand in r²SCAN+rVV10 in VASP. The learned potential PET-MAD ranked its faces and endings, and with D3 chose the arrangement, and but for magnetic metals and some other magnets set the film's thinning and inner displacements and each slab's far face, which DFT holds as they are. r²SCAN+rVV10 in our DFT code (PAW, 480 eV, dipole correction) relaxed up to 6 Å on each side of the interface, and the same atoms of each slab alone, for up to three pairs of endings. The values are those of the pair with the highest work of separation less the cost of its two cuts, which is the potential's less what the bare slabs gain in DFT. Band edges are those of the unstrained bulk crystals in HSE06, plus any spin–orbit shift from r²SCAN in VASP, lined up by the atoms' potentials in each slab's middle, and followed to the interface along any field there.", "check_against_measurements": {"summary": "The valence offsets were compared with published measurements on 103 pairs, whatever face was measured, and the conduction offsets on 40, many of them derived from measured gaps. They were 0.91 and 0.93 eV off (root mean square). Half of the valence offsets were within 0.38 eV, but 19 missed by over 1 eV, and the worst by 3.9 eV. Sorted afterwards, those with a face that is said to be made neutral by a partly filled plane, or with a warning of a field, did no better than predicting no change, and those with a gap of over 6 eV were about 1.2 eV off. The work and the dipole are unchecked. About a fifth of the library was added after this comparison: most of its magnets, ordered alloys and semimetals, every crystal of over 24 atoms, and those with Pr, Nd or a noble gas.", "properties": {"valence offset": {"bar": "missed, with a mean error in a change of 0.92 eV, against a bar of 0.35 and 1.76 for predicting no change", "least_change_taken_as_resolved": "0.95 eV"}, "conduction offset": {"bar": "missed, with a mean error in a change of 0.70 eV, against a bar of 0.35 and 1.42 for predicting no change", "least_change_taken_as_resolved": "0.95 eV"}}}, "known_limit": "Our DFT code often warns that a k-mesh, which is shifted off Γ, lacks the crystal's symmetry. For 107 bulk crystals with that warning, the HSE06 gaps were within 0.1 eV of VASP's. Its effect on the slabs is untested.", "warnings": ["HSE06 can miss a magnet's gap by over 1 eV. It makes those of iron(III)'s and chromium(III)'s oxides too wide, and those of manganese(II)'s compounds too narrow.", "Nothing tests how far the two crystals would react in time, or whether this interface could be grown. Other faces, endings or oxygen contents can give very different values."], "caution": "Some of these results are doubtful; see the notes after them.", "substrate": {"formula": "ZnPdF6", "space_group": "R-3", "lattice_lengths_A": [4.864, 4.864, 13.649], "face": "(0001)", "cells_in_the_ending": 2, "outer_planes_before_relaxing": "Zn, F₆ at 1.2 Å, Pd₂ at 2.3 Å", "on_the_relaxed_bare_face": "each element's outermost atom lies at a depth of 0.0 Å for F, 0.9 Å for Zn and 1.2 Å for Pd", "hse06_gap_eV": 3.9, "r2scan_rvv10_gap_without_spin_orbit_coupling_eV": 2.19, "spin_orbit_coupling_included": true, "bare_ionisation_energy_eV": 11.53, "bare_electron_affinity_eV": 7.63}, "film": {"formula": "NiTiO3", "space_group": "R-3", "lattice_lengths_A": [5.018, 5.018, 13.658], "face": "(0001)", "cells_in_the_ending": 1, "outer_planes_before_relaxing": "Ni, O₃ at 0.9 Å, Ti at 1.7 Å, Ti at 2.4 Å", "on_the_relaxed_bare_face": "each element's outermost atom lies at a depth of 0.0 Å for Ni, 0.5 Å for O and 1.4 Å for Ti", "note": "The lattice lengths are the unstrained crystal's, and the bare levels the strained film's.", "hse06_gap_eV": 4.17, "r2scan_rvv10_gap_without_spin_orbit_coupling_eV": 2.34, "spin_orbit_coupling_included": false, "bare_ionisation_energy_eV": 6.27, "bare_electron_affinity_eV": 2.1}, "fit": "2 cells of NiTiO₃(0001) on 2 of ZnPdF₆(0001), with [2-1-10] along [11-20], in 41.0 Å² and 144 atoms; the film is strained by −3.1% and −3.1% in the plane and +2.6% along its normal", "values": {"valence_offset_eV": 1.53, "conduction_offset_eV": 1.8, "work_of_separation_J_per_m2": 2.0, "shortest_distance_across_A": 2.0, "interface_dipole_eV": -3.73, "alignment": "staggered (type II), with the lower conduction edge in ZnPdF₆ and the higher valence edge in NiTiO₃"}, "standard_errors": {}, "definitions": {"valence_offset_eV": "The film's valence edge less the substrate's.", "conduction_offset_eV": "The film's conduction edge less the substrate's.", "work_of_separation_J_per_m2": "The energy to part the interface into two relaxed slabs, with the film still strained.", "shortest_distance_across_A": "The shortest distance between an atom of the substrate and one of the film.", "interface_dipole_eV": "How far joining raises the film's levels against the substrate's, from where a common vacuum level puts them."}, "search": ["the learned potential PET-MAD, with D3's dispersion, relaxed 32 placings, and has a work of separation of 2.61 J/m² for this one", "ZnPdF₆(0001) is made neutral by a partly filled outer plane, and ends, before relaxing and in 2 cells of its face, in Zn, F₆ at 1.2 Å, Pd₂ at 2.3 Å", "NiTiO₃ ends, before relaxing and in one cell of its face, in Ni, O₃ at 0.9 Å, Ti at 1.7 Å, Ti at 2.4 Å", "the potential has no spin, and was given Mg in place of Ni"], "other_endings": [], "bonding": "shortest distance across 2.00 Å (Ni–F, the film's atom first); contacts within 1.17 times their covalent radii and 0.7 Å of both atoms' shortest: Ni–F 14.6 per nm² at 2.00–2.10 Å, O–Zn 7.3 per nm² at 2.02–2.05 Å", "magnetism": ["bulk NiTiO₃ is antiferromagnetic, with 1.6 µB on Ni, which came lowest from 8 collinear starts in VASP's r²SCAN before it was relaxed, by 3 meV for each magnetic atom; longer and non-collinear orders weren't tried, and the real crystal's may differ", "in our DFT code's spheres, which differ from VASP's, its magnetic atoms nearest the interface have 1.6 µB on Ni, against 1.5 µB on Ni at the bare face; inside the slab they have 1.6 µB on Ni", "NiTiO₃'s cells are counted as magnetic ones, and its slab's moments needn't cancel", "with spins started as in the bulk, the joined cell has −0.1 µB, and its parts 0.0"], "moments_of_the_structures_atoms_bohr_magnetons": [0.0, 0.0, 0.0, 0.0, 0.0, 0.0, -0.0, -0.0, -0.0, -0.0, -0.0, -0.0, -0.0, -0.0, 0.0, -0.0, 0.0, -0.0, -0.0, -0.0, -0.0, -0.0, -0.0, -0.0, -0.0, 0.0, -0.0, 0.0, 0.0, 0.0, -0.0, 0.0, -0.0, -0.0, 0.0, -0.0, 0.0, -0.0, -0.0, -0.0, -0.0, -0.0, 0.0, 0.0, 0.0, -0.0, 0.0, 0.0, 0.0, 0.01, 0.0, 0.01, -0.03, 0.01, -0.05, 0.04, -0.27, 0.02, 0.02, 0.03, 0.0, 0.02, -0.01, 0.0, 1.52, 0.08, 0.08, 0.08, 0.01, -0.04, -0.07, -0.07, -0.07, -1.61, -1.61, -0.07, -0.07, -0.07, -0.04, 0.05, 0.07, 0.07, 0.07, 1.6, 1.6, 0.07, 0.07, 0.07, 0.05, -0.05, -0.05, -0.05, -0.05, -1.57, -1.54, -0.06, -0.07, -0.07, -0.06, 0.01, 0.04, 0.05, 0.04, 1.59, 1.52, 0.08, 0.08, 0.08, 0.01, -0.04, -0.07, -0.07, -0.07, -1.61, -1.61, -0.07, -0.07, -0.07, -0.04, 0.05, 0.07, 0.07, 0.07, 1.6, 1.6, 0.07, 0.07, 0.07, 0.05, -0.05, -0.06, -0.06, -0.06, -1.54, -1.57, -0.07, -0.08, -0.06, -0.04, 0.01, 0.04, 0.04, 0.04, 1.62], "structure": {"cell_A": [[-2.432, 4.213, 0.0], [-7.297, -4.213, 0.0], [0.0, 0.0, 50.4]], "symbols": "Zn F F F F F F Pd Pd F F F F F F Zn Zn F F F F F F Pd Pd F F F F F F Zn Zn F F F F F F Pd Pd F F F F F F Zn Zn F F F F F F Pd Pd F F F F F F Zn Ni O O O Ti Ti O O O Ni Ni O O O Ti Ti O O O Ni Ni O O O Ti Ti O O O Ni Ni O O O Ti Ti O O O Ni Ni O O O Ti Ti O O O Ni Ni O O O Ti Ti O O O Ni Ni O O O Ti Ti O O O Ni Ni O O O Ti Ti O O O Ni", "substrate_atoms": 64, "positions_from_the_learned_potential_A": [[-4.81, -2.77, 8.43], [-3.09, -0.06, 7.64], [-5.51, 1.53, 7.58], [-3.21, 2.84, 7.72], [-8.18, -0.1, 7.62], [-0.92, 1.42, 7.66], [-5.94, -1.47, 7.52], [-4.74, 2.87, 8.73], [-7.46, -1.48, 8.71], [-4.09, 1.43, 9.92], [-1.61, -0.02, 9.93], [-4.06, -1.4, 9.78], [-6.5, -2.8, 9.79], [-6.56, -0.01, 9.77], [-1.61, 2.78, 9.95], [-4.85, 0.02, 11.07], [-2.45, 4.2, 11.1], [-3.2, 2.77, 12.2], [-3.23, 0.06, 12.2], [-0.87, 1.39, 12.2], [-5.63, -1.45, 12.2], [-8.09, 0.06, 12.2], [-5.73, 1.39, 12.2], [-2.43, 1.4, 13.32], [-4.86, -2.81, 13.32], [-1.66, 0.04, 14.44], [-1.64, 2.75, 14.44], [-4.0, 1.42, 14.44], [-6.53, 0.04, 14.44], [-4.07, -1.46, 14.44], [-6.43, -2.79, 14.44], [-2.43, -1.4, 15.6], [-7.3, -1.4, 15.6], [-8.06, -2.85, 16.75], [-3.23, 2.87, 16.75], [-8.17, -0.02, 16.75], [-5.63, 1.36, 16.75], [-5.66, -1.35, 16.75], [-3.3, -0.02, 16.75], [-0.0, 0.0, 17.87], [-4.86, 0.0, 17.87], [-1.66, 2.85, 18.99], [-6.5, -2.87, 18.99], [-1.56, 0.02, 18.99], [-4.1, -1.36, 18.99], [-4.07, 1.35, 18.99], [-6.43, 0.02, 18.99], [-2.43, 1.41, 20.09], [-7.29, 1.4, 20.1], [-8.06, -0.06, 21.31], [-8.09, -2.76, 21.32], [-5.73, -1.43, 21.32], [-3.21, -0.05, 21.33], [-5.63, 1.45, 21.32], [-3.31, 2.81, 21.31], [-7.3, -1.42, 22.42], [-2.42, -1.4, 22.43], [-6.5, -2.75, 23.57], [-6.54, 0.01, 23.58], [-8.85, -1.43, 23.55], [-3.98, 1.45, 23.56], [-1.71, -0.03, 23.57], [-4.05, -1.5, 23.57], [-4.84, -0.0, 24.67], [-7.27, 1.35, 42.88], [-3.89, -1.33, 42.39], [-6.42, -0.24, 42.39], [-4.21, 1.41, 42.39], [-4.84, -0.06, 41.51], [-7.27, -1.46, 41.02], [-3.32, -0.12, 40.12], [-5.65, -1.33, 40.13], [-5.54, 1.29, 40.12], [-7.27, 1.35, 39.13], [-4.84, -0.05, 38.65], [-6.35, -2.76, 37.68], [-4.06, -1.61, 37.65], [-6.56, 0.01, 37.65], [-4.86, 2.76, 36.81], [-7.27, 1.35, 36.23], [-5.79, -1.55, 35.36], [-5.64, 1.5, 35.39], [-8.0, -0.12, 35.39], [-4.85, -0.06, 34.39], [-7.28, -1.45, 33.98], [-6.35, 0.05, 33.01], [-4.06, 1.2, 32.98], [-4.13, -1.39, 32.98], [-7.29, 1.35, 32.14], [-4.84, -0.05, 31.56], [-5.79, 1.25, 30.69], [-8.07, 0.1, 30.72], [-5.57, -1.52, 30.72], [-4.86, 2.76, 29.67], [-7.31, 1.35, 29.19], [-3.93, -1.38, 28.26], [-6.45, -0.2, 28.3], [-4.18, 1.43, 28.26], [-4.86, -0.05, 27.43], [-7.29, -1.48, 26.85], [-3.31, -0.03, 25.95], [-5.63, -1.33, 25.98], [-5.65, 1.3, 25.96], [-7.49, 1.28, 24.94], [-2.41, 1.35, 42.88], [-8.75, -1.33, 42.39], [-1.56, -0.24, 42.39], [-6.64, -2.81, 42.39], [-2.41, 4.16, 41.51], [-4.84, 2.75, 41.02], [-8.19, -0.12, 40.12], [-3.21, 2.88, 40.13], [-7.98, -2.93, 40.12], [-2.41, 1.35, 39.13], [-2.4, 4.16, 38.65], [-3.91, 1.45, 37.68], [-1.63, 2.6, 37.65], [-1.7, 0.01, 37.65], [-7.29, -1.46, 36.81], [-2.41, 1.35, 36.23], [-3.35, 2.66, 35.36], [-8.07, -2.71, 35.39], [-3.14, -0.12, 35.39], [-2.42, 4.16, 34.39], [-4.85, 2.76, 33.98], [-1.48, 0.05, 33.01], [-6.5, -3.01, 32.98], [-1.7, 2.82, 32.98], [-2.42, 1.35, 32.14], [-2.41, 4.16, 31.56], [-0.92, 1.25, 30.69], [-3.2, 0.1, 30.72], [-3.14, 2.69, 30.72], [-7.3, -1.46, 29.7], [-2.41, 1.35, 29.16], [-8.78, -1.36, 28.28], [-1.63, -0.21, 28.22], [-6.62, -2.8, 28.27], [-2.42, 4.15, 27.3], [-4.84, 2.78, 26.77], [-8.19, -0.13, 26.06], [-3.23, 2.81, 26.02], [-7.98, -2.92, 26.04], [-2.26, 1.45, 24.88]], "relaxed_positions_A": [[-4.81, -2.77, 8.43], [-3.09, -0.06, 7.64], [-5.51, 1.53, 7.58], [-3.21, 2.84, 7.72], [-8.18, -0.1, 7.62], [-0.92, 1.42, 7.66], [-5.94, -1.47, 7.52], [-4.74, 2.87, 8.73], [-7.46, -1.48, 8.71], [-4.09, 1.43, 9.92], [-1.61, -0.02, 9.93], [-4.06, -1.4, 9.78], [-6.5, -2.8, 9.79], [-6.56, -0.01, 9.77], [-1.61, 2.78, 9.95], [-4.85, 0.02, 11.07], [-2.45, 4.2, 11.1], [-3.2, 2.77, 12.2], [-3.23, 0.06, 12.2], [-0.87, 1.39, 12.2], [-5.63, -1.45, 12.2], [-8.09, 0.06, 12.2], [-5.73, 1.39, 12.2], [-2.43, 1.4, 13.32], [-4.86, -2.81, 13.32], [-1.66, 0.04, 14.44], [-1.64, 2.75, 14.44], [-4.0, 1.42, 14.44], [-6.53, 0.04, 14.44], [-4.07, -1.46, 14.44], [-6.43, -2.79, 14.44], [-2.43, -1.4, 15.6], [-7.3, -1.4, 15.6], [-8.06, -2.85, 16.75], [-3.23, 2.87, 16.75], [-8.17, -0.02, 16.75], [-5.63, 1.36, 16.75], [-5.66, -1.35, 16.75], [-3.3, -0.02, 16.75], [0.0, 0.0, 17.87], [-4.86, 0.0, 17.87], [-1.66, 2.85, 18.99], [-6.5, -2.87, 18.99], [-1.56, 0.02, 18.99], [-4.1, -1.36, 18.99], [-4.07, 1.35, 18.99], [-6.43, 0.02, 18.99], [-2.43, 1.41, 20.15], [-7.29, 1.39, 20.16], [-8.06, -0.09, 21.32], [-8.07, -2.8, 21.33], [-5.73, -1.44, 21.34], [-3.23, -0.0, 21.31], [-5.63, 1.47, 21.31], [-3.24, 2.83, 21.28], [-7.31, -1.46, 22.46], [-2.41, -1.38, 22.42], [-6.51, -2.79, 23.62], [-6.58, -0.01, 23.58], [-8.87, -1.46, 23.6], [-3.95, 1.43, 23.58], [-1.66, -0.03, 23.59], [-4.09, -1.53, 23.61], [-4.85, -0.0, 24.62], [-7.28, 1.36, 42.76], [-3.89, -1.33, 42.28], [-6.43, -0.23, 42.28], [-4.21, 1.41, 42.28], [-4.84, -0.05, 41.39], [-7.28, -1.46, 40.91], [-3.33, -0.11, 40.0], [-5.65, -1.33, 40.01], [-5.55, 1.29, 40.01], [-7.28, 1.35, 39.01], [-4.84, -0.05, 38.53], [-6.35, -2.76, 37.56], [-4.07, -1.6, 37.54], [-6.57, 0.02, 37.53], [-4.86, 2.76, 36.7], [-7.28, 1.36, 36.11], [-5.79, -1.55, 35.25], [-5.64, 1.51, 35.27], [-8.01, -0.11, 35.28], [-4.86, -0.05, 34.28], [-7.28, -1.45, 33.86], [-6.35, 0.05, 32.9], [-4.07, 1.2, 32.87], [-4.13, -1.39, 32.86], [-7.29, 1.36, 32.03], [-4.85, -0.05, 31.45], [-5.79, 1.26, 30.58], [-8.07, 0.1, 30.6], [-5.58, -1.52, 30.61], [-4.86, 2.77, 29.58], [-7.31, 1.36, 29.2], [-3.94, -1.41, 28.22], [-6.49, -0.17, 28.25], [-4.15, 1.44, 28.21], [-4.87, -0.05, 27.41], [-7.31, -1.46, 26.78], [-3.31, -0.02, 25.94], [-5.63, -1.34, 25.96], [-5.66, 1.29, 25.94], [-7.42, 1.33, 24.94], [-2.41, 1.36, 42.76], [-8.76, -1.33, 42.28], [-1.56, -0.23, 42.28], [-6.64, -2.8, 42.28], [-2.41, 4.16, 41.39], [-4.84, 2.76, 40.91], [-8.19, -0.11, 40.0], [-3.22, 2.88, 40.01], [-7.98, -2.92, 40.01], [-2.41, 1.35, 39.01], [-2.41, 4.17, 38.53], [-3.92, 1.46, 37.56], [-1.64, 2.61, 37.54], [-1.7, 0.02, 37.53], [-7.29, -1.45, 36.7], [-2.41, 1.36, 36.11], [-3.36, 2.66, 35.25], [-8.07, -2.7, 35.27], [-3.14, -0.11, 35.28], [-2.42, 4.16, 34.28], [-4.85, 2.77, 33.86], [-1.49, 0.05, 32.9], [-6.5, -3.01, 32.87], [-1.7, 2.83, 32.86], [-2.43, 1.36, 32.03], [-2.41, 4.16, 31.45], [-0.93, 1.26, 30.58], [-3.21, 0.1, 30.6], [-3.14, 2.7, 30.61], [-7.3, -1.46, 29.59], [-2.42, 1.36, 29.17], [-8.8, -1.39, 28.22], [-1.65, -0.18, 28.17], [-6.59, -2.78, 28.22], [-2.42, 4.17, 27.25], [-4.83, 2.78, 26.72], [-8.18, -0.06, 26.02], [-3.2, 2.8, 25.99], [-8.05, -2.91, 26.01], [-2.32, 1.41, 24.88]], "largest_force_eV_per_A": 0.063}, "notes_on_the_results": {"warnings": ["Alone, the slab of ZnPdF₆ has states deep in its gap, as a face that isn't fully reconstructed does. Its bare levels, the dipole and the work may therefore be far from a real surface's, and so may the line-up where the crystals hardly bond.", "In the slab of NiTiO₃, the elements' potentials have shifted from the bulk's by amounts that differ by 0.41 eV, and their mean places its edges.", "The joined cell has next to no gap in r²SCAN, so the offsets depend on how the states there are filled.", "Alone, the slab of ZnPdF₆ has rearranged, moving an atom of Zn by 1.9 Å. Its bare levels are that slab's, and the work is measured against it."]}, "run_times": ["structure search with the learned potential PET-MAD and D3 (144 atoms): 574 s on 16 vCPUs (AMD EPYC).", "r²SCAN+rVV10 potentials and edges of a bulk crystal in our DFT code, 2 runs (8 to 20 atoms): 8 to 50 s each on 16 vCPUs (AMD EPYC, Intel Xeon).", "HSE06 band edges of a bulk crystal in our DFT code (8 atoms): 15 s on 16 vCPUs (AMD EPYC).", "HSE06 band edges of a bulk crystal in our DFT code (20 atoms): 26 s on 60 vCPUs (Intel Xeon).", "r²SCAN+rVV10 relaxation of a slab in our DFT code, 3 runs (64 to 144 atoms): 130 to 1,975 s each on 16 vCPUs (Intel Xeon).", "r²SCAN+rVV10 single point of a slab in our DFT code (144 atoms): 572 s on 60 vCPUs (Intel Xeon).", "r²SCAN+rVV10 single point of a slab in our DFT code, 2 runs (64 to 80 atoms): 87 to 310 s each on 16 vCPUs (Intel Xeon)."]}